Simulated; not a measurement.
{"title": "Ordered monolayers of R–PO(OH)₂ (R = phenyl) on bare Ta(110)", "method": "Plane-wave PAW DFT in VASP 6.6.1, at 0 K with no vibrations. rev-vdW-DF2 relaxed the structures, and r²SCAN+rVV10, optB88-vdW and BEEF-vdW are single points on those. The three vdW-DFs use VASP's recommended PAW datasets at 500 eV, and r²SCAN+rVV10 harder ones at 600 eV. The single points have real-space projectors, a dipole correction and on a metal a finer mesh of k-points than the relaxations. Smearing is Gaussian, of 0.15 eV on a metal and otherwise 0.03, and energies are extrapolated to none. At each density, rigid molecules with extended chains were packed from random starts, the learned potential PET-MAD-S with D3 relaxed and varied the best of those, and DFT relaxed the lowest few. The free molecule is the lowest of up to four conformers, with its chain extended. A further search started with a ring lying flat on the face, and kept only layers whose every molecule is bound to it.", "known_errors": "This kind of calculation missed our marks against measured monolayers, each of which was compared at its measured density, or else at the one with the lowest energy per molecule. For 33 layers the change of work function was off by 0.5 to 0.6 eV (69 to 87%, by the functional), mostly too negative, which is about as poor as guessing one value. Only 8 of those were measured from a clean face, and there rev-vdW-DF2 was off by 0.4 eV (56%). The tilts of 22 were off by 23° (109%), mostly too large. The thicknesses of 13 were off by 18%, and the densities of 18 by 19%, both mostly too small. The energies are unchecked. A second, harder search of 55 random layers found a packing over 0.1 eV lower for 3 of them, by up to 0.3 eV (16%). It moved their changes of work function, which depend strongly on the packing, by about 0.14 eV (12%) on average, and by up to 1.6 eV. Finer k-points moved 16 layers' energies by at most 0.02 eV (0.3% on average). The layer is a perfect crystal with at most three molecules in its cell, on a flat face. So small a cell can space the heads unevenly, which overstates a layer's crowding. A real layer has disordered chains, domains and pinholes, and may rebuild the face, as thiolates do on Cu, Ag and Au by binding adatoms. The search started from the stated form of the head, with acidic protons free to move, so another form may be lower. No barrier to forming the layer, or to its falling apart, was calculated. The energies leave out the entropy that a gas loses on binding, and any solvent, so they don't by themselves say which density forms. ", "face": {"name": "bare Ta(110)", "made": "The slab was cut from the bulk crystal, with 4 atomic layers. The lowest 2 are held at the bulk's places. It keeps the lattice constants of r²SCAN+rVV10, and was relaxed again in each layer's own cell."}, "molecule": {"formula": "C₆H₇O₃P", "smiles": "OP(=O)(O)c1ccccc1", "R": "phenyl"}, "equation": "R–PO(OH)₂ → RPO₃* + H₂", "notation": "* marks what is on the face, and a negative energy is downhill from the clean face and the gas. A tilt is from the face's normal, and the thickness runs from the clean face's highest atom to each molecule's highest, both other than H, and is averaged over the cell's molecules. The change of work function is that of the vacuum level over the face, against that under the slab.", "layers": [{"molecules_per_nm²": 5.21, "area_per_molecule_Å²": 19.2, "molecules_in_the_cell": 2, "k_points": "6×8", "energy_of_the_equation_per_molecule_eV": {"rev-vdW-DF2": -3.88, "r²SCAN+rVV10": -4.34, "optB88-vdW": -4.15, "BEEF-vdW": -3.19}, "energy_per_area_in_rev-vdW-DF2_eV_per_nm²": -20.2, "change_of_work_function_eV": {"rev-vdW-DF2": -2.94, "r²SCAN+rVV10": -3.19, "optB88-vdW": -2.89, "BEEF-vdW": -2.87}, "work_function_of_the_clean_slab_eV": {"rev-vdW-DF2": 5.02, "r²SCAN+rVV10": 5.02, "optB88-vdW": 4.99, "BEEF-vdW": 5.01}, "tilt_of_each_tail_degrees": [14, 6], "thickness_Å": 7.0, "each_molecule's_bonds_to_the_face_Å": ["O–Ta 2.16, O–Ta 2.19, O–Ta 2.28, O–Ta 2.28, O–Ta 2.31", "O–Ta 2.18, O–Ta 2.20, O–Ta 2.29, O–Ta 2.29, O–Ta 2.30"], "packings_relaxed_with_the_potential": 80, "DFT's_other_packings_above_it_eV_per_molecule": [0.0, 0.02]}, {"molecules_per_nm²": 4.35, "area_per_molecule_Å²": 23.0, "molecules_in_the_cell": 2, "k_points": "6×7", "energy_of_the_equation_per_molecule_eV": {"rev-vdW-DF2": -4.24, "r²SCAN+rVV10": -4.61, "optB88-vdW": -4.54, "BEEF-vdW": -3.86}, "energy_per_area_in_rev-vdW-DF2_eV_per_nm²": -18.4, "change_of_work_function_eV": {"rev-vdW-DF2": -2.26, "r²SCAN+rVV10": -2.45, "optB88-vdW": -2.2, "BEEF-vdW": -2.16}, "work_function_of_the_clean_slab_eV": {"rev-vdW-DF2": 4.99, "r²SCAN+rVV10": 5.01, "optB88-vdW": 4.99, "BEEF-vdW": 5.01}, "tilt_of_each_tail_degrees": [4, 5], "thickness_Å": 7.2, "each_molecule's_bonds_to_the_face_Å": ["O–Ta 2.05, O–Ta 2.06, O–Ta 2.07", "O–Ta 2.05, O–Ta 2.07, O–Ta 2.07"], "packings_relaxed_with_the_potential": 78, "DFT's_other_packings_above_it_eV_per_molecule": [0.04, 0.08]}, {"molecules_per_nm²": 3.72, "area_per_molecule_Å²": 26.8, "molecules_in_the_cell": 2, "k_points": "4×8", "energy_of_the_equation_per_molecule_eV": {"rev-vdW-DF2": -4.37, "r²SCAN+rVV10": -4.82, "optB88-vdW": -4.61, "BEEF-vdW": -3.96}, "energy_per_area_in_rev-vdW-DF2_eV_per_nm²": -16.3, "change_of_work_function_eV": {"rev-vdW-DF2": -2.73, "r²SCAN+rVV10": -2.98, "optB88-vdW": -2.7, "BEEF-vdW": -2.64}, "work_function_of_the_clean_slab_eV": {"rev-vdW-DF2": 4.99, "r²SCAN+rVV10": 5.01, "optB88-vdW": 4.99, "BEEF-vdW": 5.01}, "tilt_of_each_tail_degrees": [18, 16], "thickness_Å": 6.8, "each_molecule's_bonds_to_the_face_Å": ["O–Ta 2.19, O–Ta 2.20, O–Ta 2.22, O–Ta 2.28, O–Ta 2.31", "O–Ta 2.19, O–Ta 2.20, O–Ta 2.22, O–Ta 2.29, O–Ta 2.32"], "packings_relaxed_with_the_potential": 78, "DFT's_other_packings_above_it_eV_per_molecule": [0.1, 0.19]}], "between_the_densities": {"molecules_per_nm²_with_the_lowest_energy_per_molecule": {"rev-vdW-DF2": 3.72, "r²SCAN+rVV10": 3.72, "optB88-vdW": 3.72, "BEEF-vdW": 3.72}, "one_density_is_within_0.05_eV_of_the_lowest_in_every_method": true, "energy_of_each_added_molecule_eV": {"from 3.72 to 4.35 per nm²": {"rev-vdW-DF2": -3.4, "r²SCAN+rVV10": -3.3, "optB88-vdW": -4.1, "BEEF-vdW": -3.3}, "from 4.35 to 5.21 per nm²": {"rev-vdW-DF2": -2.1, "r²SCAN+rVV10": -3.0, "optB88-vdW": -2.2, "BEEF-vdW": 0.1}}, "note": "An added molecule's energy is a small difference between two layers, which magnifies their errors several times."}, "structure_of_one_layer": {"molecules_per_nm²": 4.35, "cell_Å": [[-4.754, 5.379, 0.0], [-3.803, -5.379, 0.0], [0.0, 0.0, 36.0]], "atoms_Å": ["Ta -3.80 -1.34 1.00 held", "Ta -2.85 0.00 3.33 held", "Ta -1.91 1.35 5.69", "Ta -4.67 -2.59 8.06", "Ta -4.75 1.34 1.00 held", "Ta -3.80 2.69 3.33 held", "Ta -6.66 -1.34 5.59", "Ta -5.72 -0.12 8.01", "Ta -0.95 -1.34 1.00 held", "Ta 0.00 0.00 3.33 held", "Ta -2.85 -4.04 5.69", "Ta -1.84 -2.59 8.02", "Ta -1.90 1.34 1.00 held", "Ta -4.75 -2.69 3.33 held", "Ta -3.80 -1.35 5.59", "Ta -2.92 -0.10 8.02", "Ta -6.66 -1.34 1.00 held", "Ta -5.70 0.00 3.33 held", "Ta -4.75 1.34 5.66", "Ta -3.79 2.81 8.01", "Ta -2.85 -4.03 1.00 held", "Ta -1.90 -2.69 3.33 held", "Ta -0.96 -1.34 5.59", "Ta -0.08 -0.10 8.05", "O -6.88 2.39 10.00", "P -6.99 0.94 10.55", "O -5.75 0.12 10.07", "O -8.26 0.21 10.06", "C -7.02 1.06 12.33", "C -6.62 2.25 12.95", "C -6.61 2.34 14.34", "C -7.00 1.24 15.11", "C -7.41 0.05 14.49", "C -7.42 -0.04 13.10", "H -6.32 3.10 12.33", "H -6.30 3.27 14.82", "H -6.99 1.30 16.20", "H -7.72 -0.81 15.10", "H -7.75 -0.96 12.61", "O -7.56 -2.81 10.06", "P -6.33 -3.62 10.55", "O -5.05 -2.89 10.07", "O -6.44 -5.07 10.00", "C -6.32 -3.76 12.33", "C -5.50 -2.96 13.12", "C -5.54 -3.09 14.51", "C -6.40 -4.02 15.10", "C -7.22 -4.82 14.31", "C -7.18 -4.70 12.92", "H -4.82 -2.24 12.65", "H -4.88 -2.47 15.13", "H -6.43 -4.11 16.19", "H -7.90 -5.54 14.77", "H -7.82 -5.33 12.29"]}, "run_times": ["rev-vdW-DF2 relaxation of a molecule in VASP, with the learned potential PET-MAD-S choosing the steps, 2 runs (17 atoms): 363 to 450 s each on 32 vCPUs (AMD EPYC, Intel Xeon).", "single points of a molecule in VASP, in rev-vdW-DF2, optB88-vdW, BEEF-vdW (17 atoms): 207 s on 32 vCPUs (Intel Xeon).", "single points of a molecule in VASP, in r²SCAN+rVV10 (17 atoms): 248 s on 32 vCPUs (AMD EPYC).", "rev-vdW-DF2 relaxation of a molecule in VASP, with the learned potential PET-MAD-S choosing the steps (2 atoms): 160 s on 8 vCPUs (AMD EPYC).", "single points of a molecule in VASP, in rev-vdW-DF2, optB88-vdW, BEEF-vdW (2 atoms): 206 s on 8 vCPUs (AMD EPYC).", "single points of a molecule in VASP, in r²SCAN+rVV10 (2 atoms): 183 s on 8 vCPUs (AMD EPYC).", "search over packings with the learned potential PET-MAD-S and D3, 6 runs (50 to 58 atoms): 210 to 492 s each on 32 vCPUs (AMD EPYC).", "rev-vdW-DF2 relaxation in VASP, with the learned potential PET-MAD-S choosing the steps, 11 runs (20 to 50 atoms): 721 to 1,874 s each on 16 vCPUs (AMD EPYC, Intel Xeon).", "single points in VASP, in rev-vdW-DF2, optB88-vdW, BEEF-vdW, 6 runs (20 to 50 atoms): 1,838 to 3,201 s each on 16 vCPUs (AMD EPYC, Intel Xeon).", "single points in VASP, in r²SCAN+rVV10, 6 runs (20 to 58 atoms): 2,848 to 4,912 s each on 32 vCPUs (AMD EPYC, Intel Xeon).", "single points in VASP, in rev-vdW-DF2, with spin (50 atoms): 738 s on 16 vCPUs (AMD EPYC).", "rev-vdW-DF2 relaxation in VASP, with the learned potential PET-MAD-S choosing the steps, 6 runs (54 to 58 atoms): 1,098 to 1,848 s each on 32 vCPUs (AMD EPYC).", "single points in VASP, in rev-vdW-DF2, optB88-vdW, BEEF-vdW, 4 runs (54 to 58 atoms): 1,964 to 3,142 s each on 32 vCPUs (AMD EPYC).", "single points in VASP, in rev-vdW-DF2, with spin, 2 runs (54 to 58 atoms): 912 to 1,026 s each on 32 vCPUs (AMD EPYC)."]}